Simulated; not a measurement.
{"material": "C2/m Nb₆C₅(110) on Ibam Ba₂ZnBi₂(011)", "family": "metals on semiconductors and insulators", "design": {"substrate": "Ba2ZnBi2", "film": "Nb6C5", "fit": 1}, "method": "One abrupt interface between two stoichiometric slabs in vacuum, at 0 K, with the film strained to the substrate. Indices are on the axes of each space group's standard setting. Each crystal was relaxed beforehand in r²SCAN+rVV10 in VASP. The learned potential PET-MAD ranked its faces and endings, and with D3 chose the arrangement, and but for magnetic metals and some other magnets set the film's thinning and inner displacements and each slab's far face, which DFT holds as they are. r²SCAN+rVV10 in our DFT code (PAW, 480 eV, dipole correction) relaxed up to 6 Å on each side of the interface, and the same atoms of each slab alone, for up to three pairs of endings. The values are those of the pair with the highest work of separation less the cost of its two cuts, which is the potential's less what the bare slabs gain in DFT. Band edges are those of the unstrained bulk crystals in HSE06, plus any spin–orbit shift from r²SCAN in VASP, lined up by the atoms' potentials in each slab's middle, and followed to the interface along any field there.", "check_against_measurements": {"summary": "The barriers were compared with published measurements on 249 pairs, whatever face was measured and with a pair's two barriers related by its measured gap, and were 0.45 eV off for electrons and 0.53 for holes (root mean square), with the largest misses on wide gaps. Their differences between two substrates under one metal beat predicting none, though for electrons only narrowly without the gaps of over 5 eV, but those between two metals on one substrate didn't: they were 0.44 eV off against 0.38, though 70% of those measured at 0.2 eV or more had the right sign. The works were compared with those of 62 pairs, mostly from liquid drops on ceramics or glass and then raised by 28% (the median by which the solid metals' calculated surface energies exceed their liquids' measured surface tensions), and were 0.76 J/m² too high on average, most of all on nitrides, SiC and diamond, and their differences were worse than predicting none (1.04 against 0.54 J/m²). The dipole is unchecked. Where two metals' barriers were calculated to differ by 0.65 eV or more, the measured difference was typically a third of that, so a ranking of metals is the calculation's, and may not hold in real contacts. The 25 electron barriers that were calculated at 0.6 eV or less, with 1.5 eV or more for holes, were 0.5 eV too low on average. About a fifth of the library was added after this comparison: most of its magnets, ordered alloys and semimetals, every crystal of over 24 atoms, and those with Pr, Nd or a noble gas. Eleven electron barriers with those metals, seven of them Cr's, were then 0.77 eV off, or 0.43 without Cr on BN, which was 2.2 eV too low. Three more were stopped unfinished.", "properties": {"electron barrier": {"bar": "missed, with an error in a change of substrate of 0.63 eV, against a bar of 0.40 and 1.31 for predicting no change", "least_change_taken_as_resolved": "0.65 eV"}, "hole barrier": {"bar": "missed, with an error in a change of substrate of 0.80 eV, against a bar of 0.40 and 1.71 for predicting no change", "least_change_taken_as_resolved": "0.8 eV"}}, "failed": {"a barrier's change between two metals on one substrate": "an error of 0.44 eV, against a bar of 0.40 and 0.38 for predicting no change", "work of separation": "an error in a change of 1.04 J/m², against a bar of 0.45 and 0.54 for predicting no change"}}, "known_limit": "Against measurements of liquid metals on crystals with a gap, this method's works of separation did worse than predicting no change. They are those of ideal, clean faces, and can be many times the measured ones, above all on diamond, SiC and nitrides. Our DFT code often warns that a k-mesh, which is shifted off Γ, lacks the crystal's symmetry. For 107 bulk crystals with that warning, the HSE06 gaps were within 0.1 eV of VASP's. Its effect on the slabs is untested.", "warnings": ["Spin–orbit coupling may close or invert Ba₂ZnBi₂'s gap, which these edges don't allow for, so they may be out by a few tenths of an eV.", "Nothing tests how far the two crystals would react in time, or whether this interface could be grown. Other faces, endings or oxygen contents can give very different values."], "caution": "Some of these results are doubtful; see the notes after them.", "substrate": {"formula": "Ba2ZnBi2", "space_group": "Ibam", "lattice_lengths_A": [7.304, 14.387, 7.094], "face": "(011)", "cells_in_the_ending": 1, "outer_planes_before_relaxing": "BaBi, Zn at 0.9 Å, BaBi at 1.7 Å", "on_the_relaxed_bare_face": "each element's outermost atom lies at a depth of 0.0 Å for Bi, 0.3 Å for Ba and 0.5 Å for Zn", "hse06_gap_eV": 0.03, "r2scan_rvv10_gap_without_spin_orbit_coupling_eV": 0.37, "spin_orbit_coupling_included": true, "bare_ionisation_energy_eV": 3.09, "bare_electron_affinity_eV": 3.05}, "film": {"formula": "Nb6C5", "space_group": "C2/m", "lattice_lengths_A": [5.478, 9.474, 5.469], "face": "(110)", "cells_in_the_ending": 1, "outer_planes_before_relaxing": "Nb, C at 0.4 Å, Nb at 0.8 Å, C at 1.1 Å", "on_the_relaxed_bare_face": "each element's outermost atom lies at a depth of 0.0 Å for Nb and 0.3 Å for C", "note": "The lattice lengths are the unstrained crystal's, and the bare levels the strained film's.", "bare_work_function_eV": 3.37}, "fit": "4 cells of Nb₆C₅(110) on 2 of Ba₂ZnBi₂(011), with [1-12] along [100], in 117.2 Å² and 202 atoms; the film is strained by +3.5% and −4.1% in the plane and +0.8% along its normal", "values": {"electron_barrier_eV": 0.31, "hole_barrier_eV": -0.27, "work_of_separation_J_per_m2": 1.84, "shortest_distance_across_A": 2.01, "interface_dipole_eV": 0.01}, "standard_errors": {"electron_barrier_eV": 0.27, "hole_barrier_eV": 0.27, "interface_dipole_eV": 0.27}, "definitions": {"electron_barrier_eV": "The substrate's conduction edge less the Fermi level.", "hole_barrier_eV": "The Fermi level less the substrate's valence edge.", "work_of_separation_J_per_m2": "The energy to part the interface into two relaxed slabs, with the film still strained.", "shortest_distance_across_A": "The shortest distance between an atom of the substrate and one of the film.", "interface_dipole_eV": "How far joining raises the film's levels against the substrate's, from where a common vacuum level puts them.", "standard_errors": "Rough allowances for tied endings, a field in a slab, charge in r²SCAN's bands or a semimetal's gap on the k-mesh. They aren't statistical, and leave out the method's own error."}, "search": ["the learned potential PET-MAD, with D3's dispersion, relaxed 96 placings of 3 pairs of endings, and has a work of separation of 1.88 J/m² for this one", "Ba₂ZnBi₂ ends, before relaxing and in one cell of its face, in BaBi, Zn at 0.9 Å, BaBi at 1.7 Å", "Nb₆C₅ ends, before relaxing and in one cell of its face, in Nb, C at 0.4 Å, Nb at 0.8 Å, C at 1.1 Å"], "other_endings": ["in the same DFT with Nb₆C₅ ending in Nb, C at 0.3 Å, NbC at 0.9 Å, Nb at 1.4 Å, which ranks 0.24 J/m² behind: electron barrier 0.41 eV, hole barrier −0.37 eV, dipole −0.10 eV and work of separation 1.79 J/m², with a bare work function of 3.36 eV for Nb₆C₅ and C–Zn nearest across (its joined cell's furthest atom, of Ba, moved 2.27 Å; less sure, for a negative barrier, a rearranged joined cell, a rearranged bare slab and the start of a reaction or of mixing)", "in the same DFT with Nb₆C₅ ending in C, Nb at 0.4 Å, Nb at 1.1 Å, C at 1.5 Å, which ranks 0.37 J/m² behind: electron barrier 0.23 eV, hole barrier −0.20 eV, dipole +0.35 eV and work of separation 1.66 J/m², with a bare work function of 3.63 eV for Nb₆C₅ and C–Zn nearest across (its joined cell's furthest atom, of Zn, moved 3.09 Å; less sure, for a negative barrier, a rearranged joined cell, a rearranged bare slab and the start of a reaction or of mixing)"], "bonding": "shortest distance across 2.01 Å (C–Zn, the film's atom first); contacts within 1.17 times their covalent radii and 0.7 Å of both atoms' shortest: C–Zn 2.6 per nm² at 2.01–2.10 Å, Nb–Bi 6.8 per nm² at 2.85–3.54 Å, C–Ba 4.3 per nm² at 2.97–3.24 Å, Nb–Ba 5.1 per nm² at 3.29–3.74 Å", "structure": {"cell_A": [[7.304, 0.0, 0.0], [0.0, 16.041, 0.0], [0.0, 0.0, 50.4]], "symbols": "Bi Ba Zn Ba Bi Bi Ba Zn Ba Bi Bi Ba Zn Ba Bi Bi Ba Zn Ba Bi Bi Ba Zn Ba Bi Bi Ba Zn Ba Bi Bi Ba Zn Ba Bi Bi Ba Zn Ba Bi Bi Ba Zn Ba Bi Bi Ba Zn Ba Bi Bi Ba Zn Ba Bi Bi Ba Zn Ba Bi Bi Ba Zn Ba Bi Bi Ba Zn Ba Bi Nb C Nb C Nb C Nb C Nb C Nb Nb C Nb C Nb C Nb C Nb C Nb Nb C Nb C Nb C Nb C Nb C Nb Nb C Nb C Nb C Nb C Nb C Nb Nb C Nb C Nb C Nb C Nb C Nb Nb C Nb C Nb C Nb C Nb C Nb Nb C Nb C Nb C Nb C Nb C Nb Nb C Nb C Nb C Nb C Nb C Nb Nb C Nb C Nb C Nb C Nb C Nb Nb C Nb C Nb C Nb C Nb C Nb Nb C Nb C Nb C Nb C Nb C Nb Nb C Nb C Nb C Nb C Nb C Nb", "substrate_atoms": 70, "positions_from_the_learned_potential_A": [[5.77, 3.57, 7.68], [2.05, 3.3, 7.98], [6.79, 5.76, 8.69], [5.77, 0.45, 9.41], [2.15, 0.1, 9.54], [1.48, 5.23, 10.88], [5.04, 4.83, 11.18], [7.27, 7.41, 11.84], [1.51, 1.92, 12.6], [5.18, 1.63, 12.74], [5.78, 6.74, 14.18], [2.14, 6.45, 14.32], [3.65, 0.96, 15.05], [5.79, 3.49, 15.78], [2.12, 3.2, 15.92], [5.18, 0.29, 17.36], [5.16, 8.02, 17.5], [3.65, 2.53, 18.23], [1.51, 5.06, 18.96], [5.18, 4.77, 19.1], [2.12, 1.86, 20.54], [5.79, 1.57, 20.68], [3.65, 4.1, 21.41], [5.79, 6.63, 22.14], [2.12, 6.34, 22.28], [4.97, 3.44, 23.9], [1.35, 3.18, 23.77], [3.84, 5.81, 24.69], [5.24, 0.12, 25.33], [5.23, 8.11, 25.13], [2.85, 6.08, 27.73], [6.29, 5.81, 27.51], [1.34, 4.94, 29.57], [2.57, 2.28, 27.7], [6.35, 2.39, 28.03], [2.12, 11.59, 7.68], [5.7, 11.32, 7.98], [3.14, 13.78, 8.69], [2.12, 8.47, 9.41], [5.8, 8.12, 9.54], [5.13, 13.25, 10.88], [1.38, 12.85, 11.18], [3.62, 15.43, 11.84], [5.16, 9.94, 12.6], [1.53, 9.65, 12.74], [2.12, 14.76, 14.18], [5.79, 14.47, 14.32], [0.0, 8.98, 15.05], [2.14, 11.51, 15.78], [5.78, 11.22, 15.92], [1.53, 8.31, 17.36], [1.51, 16.04, 17.5], [0.0, 10.55, 18.23], [5.16, 13.08, 18.96], [1.53, 12.79, 19.1], [5.78, 9.88, 20.54], [2.14, 9.59, 20.68], [0.0, 12.12, 21.41], [2.14, 14.65, 22.14], [5.78, 14.36, 22.28], [1.46, 11.53, 23.75], [5.1, 11.39, 24.08], [0.23, 13.79, 24.55], [1.57, 8.34, 25.12], [1.5, 15.96, 25.49], [4.92, 13.34, 27.57], [1.35, 13.2, 28.04], [5.1, 0.0, 28.7], [4.56, 9.28, 28.32], [0.66, 9.84, 27.98], [3.35, 0.58, 42.72], [5.34, 1.1, 42.45], [0.19, 1.62, 41.95], [2.5, 2.15, 41.82], [4.62, 2.74, 41.23], [3.21, 15.39, 41.0], [5.42, 15.91, 40.69], [0.24, 0.53, 40.22], [2.5, 1.0, 39.84], [4.63, 1.62, 39.46], [6.69, 2.17, 39.06], [3.98, 3.46, 38.3], [2.42, 15.99, 37.91], [4.55, 0.59, 37.49], [6.79, 1.09, 37.17], [1.65, 1.66, 36.7], [3.87, 2.25, 36.4], [6.09, 2.84, 36.11], [4.6, 15.44, 35.64], [6.83, 15.94, 35.32], [1.66, 0.53, 34.9], [3.75, 1.04, 34.51], [4.69, 14.35, 33.75], [3.11, 2.86, 33.38], [5.24, 3.5, 33.01], [3.81, 15.99, 32.6], [5.94, 0.62, 32.21], [0.87, 1.12, 31.83], [3.12, 1.76, 31.59], [5.24, 2.3, 31.11], [3.85, 14.92, 30.83], [6.03, 15.49, 30.39], [4.45, 3.88, 30.1], [3.35, 8.6, 42.72], [5.34, 9.12, 42.45], [0.19, 9.65, 41.95], [2.5, 10.17, 41.82], [4.62, 10.76, 41.23], [3.21, 7.37, 41.0], [5.42, 7.89, 40.69], [0.24, 8.56, 40.22], [2.5, 9.02, 39.84], [4.63, 9.64, 39.46], [6.69, 10.19, 39.06], [3.98, 11.48, 38.3], [2.42, 7.97, 37.91], [4.55, 8.61, 37.49], [6.79, 9.11, 37.17], [1.65, 9.68, 36.7], [3.87, 10.27, 36.4], [6.09, 10.86, 36.11], [4.6, 7.42, 35.64], [6.83, 7.92, 35.32], [1.67, 8.56, 34.89], [3.75, 9.06, 34.49], [4.71, 6.36, 33.73], [3.11, 10.91, 33.34], [5.27, 11.51, 32.95], [3.84, 7.98, 32.55], [5.97, 8.6, 32.02], [0.91, 9.13, 31.73], [3.15, 9.8, 31.58], [5.3, 10.37, 30.96], [3.9, 6.81, 30.79], [6.01, 7.38, 30.17], [4.42, 12.03, 30.1], [7.01, 4.59, 42.72], [1.69, 5.11, 42.45], [3.84, 5.64, 41.95], [6.15, 6.16, 41.82], [0.97, 6.75, 41.23], [6.86, 3.36, 41.0], [1.77, 3.88, 40.69], [3.9, 4.55, 40.22], [6.15, 5.01, 39.84], [0.98, 5.63, 39.46], [3.04, 6.18, 39.06], [0.33, 7.47, 38.3], [6.07, 3.96, 37.91], [0.9, 4.6, 37.49], [3.13, 5.1, 37.17], [5.3, 5.67, 36.7], [0.21, 6.26, 36.4], [2.44, 6.85, 36.11], [0.95, 3.41, 35.64], [3.18, 3.91, 35.32], [5.32, 4.56, 34.91], [0.1, 5.06, 34.51], [1.03, 2.32, 33.75], [6.76, 6.9, 33.34], [1.58, 7.51, 32.95], [0.17, 3.97, 32.62], [2.32, 4.58, 32.18], [4.55, 5.13, 31.82], [6.77, 5.74, 31.55], [1.67, 6.32, 31.1], [0.15, 2.86, 30.85], [2.4, 3.37, 30.33], [0.76, 7.85, 29.99], [7.01, 12.61, 42.72], [1.69, 13.13, 42.45], [3.84, 13.66, 41.95], [6.15, 14.18, 41.82], [0.97, 14.77, 41.23], [6.86, 11.38, 41.0], [1.77, 11.9, 40.69], [3.9, 12.57, 40.22], [6.15, 13.03, 39.84], [0.98, 13.65, 39.46], [3.04, 14.2, 39.06], [0.33, 15.49, 38.3], [6.07, 11.98, 37.91], [0.9, 12.62, 37.49], [3.13, 13.12, 37.17], [5.3, 13.69, 36.7], [0.21, 14.28, 36.4], [2.44, 14.87, 36.11], [0.95, 11.43, 35.64], [3.18, 11.93, 35.32], [5.32, 12.56, 34.9], [0.1, 13.07, 34.5], [1.05, 10.36, 33.73], [6.77, 14.89, 33.37], [1.59, 15.52, 32.97], [0.19, 12.0, 32.57], [2.3, 12.66, 32.09], [4.55, 13.19, 31.82], [6.78, 13.81, 31.58], [1.59, 14.39, 30.92], [0.28, 10.84, 30.78], [2.43, 11.47, 30.28], [0.69, 0.0, 30.09]], "relaxed_positions_A": [[5.77, 3.57, 7.68], [2.05, 3.3, 7.98], [6.79, 5.76, 8.69], [5.77, 0.45, 9.41], [2.15, 0.1, 9.54], [1.48, 5.23, 10.88], [5.04, 4.83, 11.18], [7.27, 7.41, 11.84], [1.51, 1.92, 12.6], [5.18, 1.63, 12.74], [5.78, 6.74, 14.18], [2.14, 6.45, 14.32], [3.65, 0.96, 15.05], [5.79, 3.49, 15.78], [2.12, 3.2, 15.92], [5.18, 0.29, 17.36], [5.16, 8.02, 17.5], [3.65, 2.53, 18.23], [1.51, 5.06, 18.96], [5.18, 4.77, 19.1], [2.12, 1.86, 20.54], [5.79, 1.57, 20.68], [3.65, 4.1, 21.41], [5.79, 6.63, 22.14], [2.12, 6.34, 22.28], [4.99, 3.41, 23.87], [1.4, 3.13, 23.73], [3.84, 5.79, 24.61], [5.28, 0.09, 25.29], [5.25, 8.09, 25.13], [2.9, 6.08, 27.77], [6.3, 5.72, 27.48], [1.35, 4.95, 29.58], [2.54, 2.26, 27.71], [6.31, 2.26, 28.08], [2.12, 11.59, 7.68], [5.7, 11.32, 7.98], [3.14, 13.78, 8.69], [2.12, 8.47, 9.41], [5.8, 8.12, 9.54], [5.13, 13.25, 10.88], [1.38, 12.85, 11.18], [3.62, 15.43, 11.84], [5.16, 9.94, 12.6], [1.53, 9.65, 12.74], [2.12, 14.76, 14.18], [5.79, 14.47, 14.32], [0.0, 8.98, 15.05], [2.14, 11.51, 15.78], [5.78, 11.22, 15.92], [1.53, 8.31, 17.36], [1.51, 16.04, 17.5], [0.0, 10.55, 18.23], [5.16, 13.08, 18.96], [1.53, 12.79, 19.1], [5.78, 9.88, 20.54], [2.14, 9.59, 20.68], [0.0, 12.12, 21.41], [2.14, 14.65, 22.14], [5.78, 14.36, 22.28], [1.47, 11.5, 23.73], [5.12, 11.34, 23.97], [0.21, 13.73, 24.61], [1.59, 8.34, 25.16], [1.55, 15.93, 25.44], [5.17, 13.18, 27.44], [1.55, 13.26, 27.99], [5.07, -0.25, 28.63], [4.64, 9.31, 28.3], [0.79, 9.92, 28.04], [3.32, 0.6, 42.75], [5.3, 1.12, 42.48], [0.15, 1.64, 41.98], [2.46, 2.17, 41.85], [4.58, 2.75, 41.25], [3.17, 15.4, 41.03], [5.38, 15.93, 40.72], [0.21, 0.55, 40.25], [2.46, 1.01, 39.87], [4.59, 1.63, 39.49], [6.65, 2.19, 39.09], [3.94, 3.47, 38.33], [2.38, 16.01, 37.94], [4.52, 0.61, 37.52], [6.75, 1.11, 37.19], [1.61, 1.68, 36.73], [3.83, 2.27, 36.43], [6.05, 2.85, 36.13], [4.56, 15.45, 35.67], [6.8, 15.96, 35.35], [1.62, 0.54, 34.92], [3.69, 1.06, 34.54], [4.63, 14.36, 33.78], [3.06, 2.87, 33.42], [5.21, 3.54, 33.01], [3.76, 16.01, 32.66], [5.9, 0.62, 32.23], [0.82, 1.14, 31.88], [3.09, 1.77, 31.61], [5.19, 2.31, 31.15], [3.78, 14.94, 30.91], [5.92, 15.51, 30.43], [4.4, 3.89, 30.12], [3.32, 8.62, 42.75], [5.3, 9.14, 42.48], [0.15, 9.66, 41.98], [2.46, 10.19, 41.85], [4.58, 10.77, 41.25], [3.17, 7.38, 41.03], [5.38, 7.91, 40.72], [0.21, 8.57, 40.25], [2.46, 9.04, 39.87], [4.59, 9.65, 39.49], [6.65, 10.21, 39.09], [3.94, 11.49, 38.33], [2.38, 7.99, 37.94], [4.52, 8.63, 37.52], [6.75, 9.13, 37.19], [1.61, 9.7, 36.73], [3.83, 10.29, 36.43], [6.05, 10.88, 36.13], [4.56, 7.43, 35.67], [6.8, 7.94, 35.35], [1.63, 8.58, 34.92], [3.71, 9.09, 34.51], [4.66, 6.37, 33.76], [3.06, 10.91, 33.37], [5.22, 11.54, 32.97], [3.81, 8.01, 32.59], [5.94, 8.61, 32.06], [0.88, 9.16, 31.76], [3.14, 9.82, 31.56], [5.25, 10.39, 31.0], [3.84, 6.83, 30.85], [6.02, 7.39, 30.25], [4.47, 12.06, 30.09], [6.97, 4.61, 42.75], [1.65, 5.13, 42.48], [3.8, 5.65, 41.98], [6.11, 6.18, 41.85], [0.93, 6.76, 41.25], [6.82, 3.37, 41.03], [1.73, 3.9, 40.72], [3.86, 4.56, 40.25], [6.12, 5.02, 39.87], [0.94, 5.64, 39.49], [3.0, 6.2, 39.09], [0.29, 7.48, 38.33], [6.03, 3.98, 37.94], [0.86, 4.62, 37.52], [3.1, 5.12, 37.19], [5.26, 5.69, 36.73], [0.18, 6.28, 36.43], [2.4, 6.86, 36.13], [0.91, 3.42, 35.67], [3.14, 3.93, 35.35], [5.28, 4.57, 34.93], [0.05, 5.08, 34.54], [0.98, 2.33, 33.78], [6.72, 6.91, 33.38], [1.54, 7.55, 32.96], [0.13, 4.0, 32.66], [2.29, 4.59, 32.23], [4.51, 5.15, 31.85], [6.77, 5.76, 31.56], [1.63, 6.32, 31.16], [0.12, 2.85, 30.88], [2.36, 3.37, 30.36], [0.78, 7.89, 30.03], [6.97, 12.63, 42.75], [1.65, 13.15, 42.48], [3.8, 13.67, 41.98], [6.11, 14.2, 41.85], [0.93, 14.78, 41.25], [6.82, 11.39, 41.03], [1.73, 11.92, 40.72], [3.86, 12.58, 40.25], [6.12, 13.05, 39.87], [0.94, 13.66, 39.49], [3.0, 14.22, 39.09], [0.29, 15.5, 38.33], [6.03, 12.0, 37.94], [0.86, 12.64, 37.52], [3.1, 13.14, 37.19], [5.26, 13.71, 36.73], [0.18, 14.3, 36.43], [2.4, 14.89, 36.13], [0.91, 11.44, 35.67], [3.14, 11.95, 35.35], [5.29, 12.58, 34.92], [0.04, 13.09, 34.53], [1.01, 10.39, 33.75], [6.7, 14.89, 33.41], [1.54, 15.55, 32.98], [0.15, 12.02, 32.6], [2.26, 12.65, 32.07], [4.51, 13.2, 31.85], [6.75, 13.82, 31.58], [1.53, 14.4, 30.97], [0.16, 10.85, 30.82], [2.48, 11.52, 30.31], [0.61, -0.0, 30.12]], "largest_force_eV_per_A": 0.055}, "notes_on_the_results": {"warnings": ["A negative barrier's size isn't reliable, since the edges were corrected after the charge had settled, and the k-mesh misses the band's extremum. It means that there is little or no barrier, and that the other is about the gap.", "The joined cell has rearranged, moving an atom of Zn in Ba₂ZnBi₂ by 3.7 Å, and another search could end elsewhere.", "The crystals have begun to react or mix, and the values include that. These atoms have lost at least half of their shortest bonds to their own crystal, and are bonded to the other: 1 Zn of Ba₂ZnBi₂ (from Bi to C) and 2 Bi of Ba₂ZnBi₂ (from Zn to Nb).", "Alone, the slab of Ba₂ZnBi₂ has rearranged, moving an atom of Zn by 1.7 Å. Its bare levels are that slab's, and the work is measured against it."]}, "run_times": ["structure search with the learned potential PET-MAD and D3 (202 atoms): 772 s on 16 vCPUs (AMD EPYC).", "r²SCAN+rVV10 potentials and edges of a bulk crystal in our DFT code (10 atoms): 13 s on 16 vCPUs (AMD EPYC).", "HSE06 band edges of a bulk crystal in our DFT code (10 atoms): 21 s on 16 vCPUs (AMD EPYC).", "r²SCAN+rVV10 relaxation of a slab in our DFT code, 7 runs (70 to 202 atoms): 167 to 2,699 s each on 16 vCPUs (Intel Xeon).", "r²SCAN+rVV10 single point of a slab in our DFT code, 3 runs (202 atoms): 290 to 419 s each on 60 vCPUs (AMD EPYC, Intel Xeon).", "r²SCAN+rVV10 single point of a slab in our DFT code, 4 runs (70 to 132 atoms): 70 to 327 s each on 16 vCPUs (Intel Xeon)."]}